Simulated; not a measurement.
{"series": "Single impacts of Kr at 25 eV on bare Mo(110), along the normal", "what_changes": "the aim", "about": "These values are gathered from the members' own records, and the series may have further members that aren't given here. A pair of members is compared in the methods that have both. The methods disagree on it if two put it in opposite orders, each by more than any stated margin, and it's otherwise too close to tell if one is within that margin. Signs are counted likewise. A percentage is null where the mean size is within the margin. Agreement between methods doesn't show that they're right.", "quantities": [{"quantity": "the share of its energy that the projectile takes away, in %", "methods_and_checks": ["Each value is from one trajectory of a neutral atom into a slab at rest, by Born–Oppenheimer dynamics in VASP in the functional that is named. In r²SCAN this method passed our check against measured scattering and trapping of noble gases on Pt and W, which doesn't test damage or sputtering. The periodic cells are small, which can change what leaves and the damage. Such cells were tested against much larger ones with Ar, on a learned potential. Where either cell lost an atom off its top, both lost as many in about 70%. The counts of broken bonds differed by 28% of their mean. Bonds are judged by distance."], "members": [{"member": "a point 0.1 Å from the highest Mo atom", "note": "In r²SCAN: The Kr is reflected, and keeps 1.37 eV (5.5% of its energy). Nothing else leaves within 702 fs. No bond is left broken or new. Its own record lists a doubt.", "r²SCAN": 5.5}, {"member": "point 1 of an evenly scattered sequence", "note": "In r²SCAN: The Kr is reflected, and keeps 3.03 eV (12.1% of its energy). Nothing else leaves within 393 fs. No bond is left broken or new.", "r²SCAN": 12.1}]}, {"quantity": "the projectile's greatest depth beneath the host's highest atom, in Å", "methods_and_checks": ["Each value is from one trajectory of a neutral atom into a slab at rest, by Born–Oppenheimer dynamics in VASP in the functional that is named. In r²SCAN this method passed our check against measured scattering and trapping of noble gases on Pt and W, which doesn't test damage or sputtering."], "members": [{"member": "a point 0.1 Å from the highest Mo atom", "note": "Its own record lists a doubt.", "r²SCAN": -1.44}, {"member": "point 1 of an evenly scattered sequence", "r²SCAN": -0.99}]}, {"quantity": "the greatest kinetic energy of any of the slab's atoms, in eV", "methods_and_checks": ["Each value is from one trajectory of a neutral atom into a slab at rest, by Born–Oppenheimer dynamics in VASP in the functional that is named. In r²SCAN this method passed our check against measured scattering and trapping of noble gases on Pt and W, which doesn't test damage or sputtering."], "members": [{"member": "a point 0.1 Å from the highest Mo atom", "note": "Its own record lists a doubt.", "r²SCAN": 17.68}, {"member": "point 1 of an evenly scattered sequence", "r²SCAN": 11.57}]}, {"quantity": "the potential energy at the step with the greatest force on the projectile, in eV", "methods_and_checks": ["Single points in VASP on structures from one r²SCAN trajectory for each member, counted from the slab at rest and the projectile far away. All the methods share those structures, and what an impact leaves is partly chance, so their agreement doesn't make a jump between members a trend. No such energy has been checked against a measurement."], "members": [{"member": "a point 0.1 Å from the highest Mo atom", "note": "Its own record lists a doubt.", "r²SCAN": 14.85, "r²SCAN+rVV10": 14.6, "PBEsol": 13.9, "RPBE": 15.4}, {"member": "point 1 of an evenly scattered sequence", "r²SCAN": 12.36, "r²SCAN+rVV10": 12.1, "PBEsol": 11.38, "RPBE": 13.04}], "agreement": {"margin": 0.2, "all methods": {"on_each_member's_sign": {"agree": 2, "disagree": 0}, "on_each_pair's_order": {"agree": 1, "disagree": 0}}, "r²SCAN+rVV10 against r²SCAN": {"on_each_member's_sign": {"agree": 2, "disagree": 0}, "on_each_pair's_order": {"agree": 1, "disagree": 0}, "mean_difference": -0.255, "mean_absolute_difference_as_percent_of_the_mean_size": 1.9, "mean_absolute_difference_in_changes_between_members_as_percent_of_their_mean_size": 0.4}, "PBEsol against r²SCAN": {"on_each_member's_sign": {"agree": 2, "disagree": 0}, "on_each_pair's_order": {"agree": 1, "disagree": 0}, "mean_difference": -0.965, "mean_absolute_difference_as_percent_of_the_mean_size": 7.1, "mean_absolute_difference_in_changes_between_members_as_percent_of_their_mean_size": 1.2}, "RPBE against r²SCAN": {"on_each_member's_sign": {"agree": 2, "disagree": 0}, "on_each_pair's_order": {"agree": 1, "disagree": 0}, "mean_difference": 0.615, "mean_absolute_difference_as_percent_of_the_mean_size": 4.5, "mean_absolute_difference_in_changes_between_members_as_percent_of_their_mean_size": 5.2}}}]}